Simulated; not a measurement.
{"series": "Thermal ALD from CoCl2 and Si3H8", "what_changes": "the film or its face", "about": "These values are gathered from the members' own records, and the series may have further members that aren't given here. A pair of members is compared in the methods that have both. The methods disagree on it if two put it in opposite orders, each by more than any stated margin, and it's otherwise too close to tell if one is within that margin. Signs are counted likewise. A percentage is null where the mean size is within the margin. Agreement between methods doesn't show that they're right.", "quantities": [{"quantity": "the lowest temperature at which the film grows, limited or not, in K", "methods_and_checks": ["Our own mean-field simulations of thermal ALD on one face of the film, every 25 °C from 50 to 650 °C, with rate constants from plane-wave DFT: rev-vdW-DF2's structures and vibrations, and each functional's single points. Doses are 10 Pa of the precursor for 2 s and 100 Pa of each co-reactant for 10 s. optB88-vdW is close kin to rev-vdW-DF2, and RPBE has no dispersion, which can give a molecule a false barrier to landing. The model has only the film's own surface and buries free carbon only where a quantity says so, so it can miss the decomposition that ends a real window. It assumes that by-products never return, so that an uphill cycle can run, that a dose of Si or B limits itself, and that just one layer of a compound film can react in a cycle, and mixes freely. It also assumes that H and a co-reactant's own species don't crowd the precursor's, though in DFT's layers they do. Many windows rest on that, so a note gives rev-vdW-DF2's value with shared crowding where it differs. Each cycle has its own list of steps, whose choice can change a carbon-bearing precursor's growth hundreds of times, and decide whether there is any. A full layer can jam, since a step's products need their whole size in it, which can give a false lack of growth. Growth can be very sensitive to those sizes: making one residue 7% smaller cut one cycle's a hundredfold, and giving fragments that differ only in H their own sizes, in place of one, moved some onsets by over 200 K, in several functionals alike. Growth counts as the film's where it's near its composition, the precursor doesn't go on depositing with its residues, and no one foreign solid stays favoured, with over one atom a nm² of its foreign elements on the face, through all the doses (in unlimited growth, the precursor's) of the last cycle, or of most of the last ones where they swing. One usually is after some dose, so a real film may be impure. Growth doesn't count as self-limited where a longer dose of the precursor, or of a co-reactant with Al or Zn, was found to raise the deposit steeply, to several layers. All four functionals put every checked deposition from a halide, a carbonyl or RuO4 too far uphill, by about half of its enthalpy's mean size, so a lack of growth, or etching, may be false even where they agree. This model missed our pass mark against published processes (70% of each outcome right, and temperatures within 50 K, better than guessing their median and 75% in order). So did an earlier version, whose cases guided its changes. It ran at its own doses, on flat faces, and is fitted to no case, but wasn't built blind to any. Growth counted, self-limited or not, at any temperature that the paper tried, unless one foreign solid stayed favoured. The figures are rev-vdW-DF2's. Its new cases are too few for a pass. Of 6 processes that grew the metal, it grew it in 3, but all of those are just old cases with one more dose. In 6 that grew an oxide or a nitride, it grew no metal, but nothing else either. For 7 precursors, its temperatures of decomposition were a mean 219 K from the published ones (42% of the absolute temperature; +162 K with its sign), or 120 K (23%; +40 K) if their carbon can become graphite, against 85 K for guessing their median. Many of the published ones are only upper bounds, and one is disputed. On the old cases, which are no test of the changes, it grew the metal in 19 of the 24 that did (RPBE in 4, and rev-vdW-DF2 in 2 if every adsorbate crowds every other), and wrongly in 3 of the 11 that didn't. It was off by 78 K (16%; +58 K) in 18 lowest reported temperatures of growth, against 47 K for guessing, and by 267 K (50%; +255 K) in 8 of decomposition, or 126 K (24%; +37 K) with graphite, against 86 K. Temperatures outside 50 to 650 °C count as those ends, and without graphite 9 of the 15 precursors didn't decompose below 650 °C. Most of the processes that grew the metal burn the ligands of Ru, Rh or Ir, and none confirms the model's growth from a chloride, or of a silicide or an aluminide. The model also missed our pass mark on published processes for Co, Cu, Ni, Pt, W and four nitrides, with no silicide or aluminide among them. They were listed beforehand, but the model was then changed after runs on closely related cycles, and a few weren't calculated. In rev-vdW-DF2 it grew the metal in 13 of 15 that did (7 if every adsorbate crowds every other, and 4 in RPBE), though two of those were only a Cu precursor's own decomposition. The count stayed at 13 until more of nitrogen's steps were added, which made it 14, but that came after these results had been seen, so the gain is no test. It grew the metal in just 2 of 12 more that had been set aside as poorer tests. It grew a conducting nitride in 2 of 10 that did, and only from 450 °C. Of 28 that gave an oxide, another nitride or nothing, it wrongly grew the conductor in 11 (4 with that crowding), and nothing in 14. With O₂ or O₃ as the only co-reactant, all 12 processes of Co, Cu, Ni and W really gave oxides, but it gave the metal in 7. It was off by a mean 122 K (23% of the absolute temperature; +89 K with its sign) in 11 lowest reported temperatures of growth, most of all on the nitrides, against 79 K for guessing their median. In 11 temperatures of decomposition, many only bounds and none on Cu or Ni, it was off by 264 K (51%; +264 K), or 135 K (26%; +84 K) with graphite, against 66 K. Those figures count as 650 °C the 2 that didn't grow below that, and the 7 that didn't decompose (1 with graphite)."], "members": [{"member": "CoSi(100)", "note": "None up to 923 K in rev-vdW-DF2, r²SCAN+rVV10, optB88-vdW and RPBE. For this halide the functionals may err downhill. rev-vdW-DF2's enthalpy of 1/2 [CoCl2]2(g) → Co(s) + Cl2(g) at 25 °C is 0.99 eV, 40% under ωB97M-V's 1.66 (which uses the metal's measured sublimation), and optB88-vdW's is near it. So their growth, above all by the precursor alone, may be false or begin too cold. Any metal from the precursor by itself grows at this compound face's rates, though it would soon cover the face, so such growth may be false. In rev-vdW-DF2 CoCl2's dose is over 10,000 times its vapour pressure at 50 to 225 °C, so it would probably just condense there. The model doesn't let it, so any growth there may be false. In rev-vdW-DF2 at 225 to 400 °C a dose converts or removes nearly all of the main solid in the one layer within reach, so with a deeper reach it might go on."}, {"member": "CoSi₂(110)", "note": "Perhaps lower in optB88-vdW. With shared crowding, none. At 125 °C rev-vdW-DF2 favours solid CoCl2 after CoCl2, by 0.15 eV an atom. The model keeps such atoms on top, for another dose to remove, so a real film may be less pure, or that solid. For this halide the functionals may err downhill. rev-vdW-DF2's enthalpy of 1/2 [CoCl2]2(g) → Co(s) + Cl2(g) at 25 °C is 0.99 eV, 40% under ωB97M-V's 1.66 (which uses the metal's measured sublimation), and optB88-vdW's is near it. So their growth, above all by the precursor alone, may be false or begin too cold. Any metal from the precursor by itself grows at this compound face's rates, though it would soon cover the face, so such growth may be false. In rev-vdW-DF2 CoCl2's dose is over 10,000 times its vapour pressure at 50 to 225 °C, so it would probably just condense there. The model doesn't let it, so any growth there may be false. In rev-vdW-DF2 at 75 to 400 °C a dose converts or removes nearly all of the main solid in the one layer within reach, so with a deeper reach it might go on.", "rev-vdW-DF2": 348.0, "r²SCAN+rVV10": 423.0, "optB88-vdW": 323.0, "RPBE": 348.0}, {"member": "CoSi₂(111)", "note": "None up to 923 K in RPBE. With shared crowding, 548 K. At 250 °C rev-vdW-DF2 favours solid CoCl2 after CoCl2, by 0.08 eV an atom. The model keeps such atoms on top, for another dose to remove, so a real film may be less pure, or that solid. For this halide the functionals may err downhill. rev-vdW-DF2's enthalpy of 1/2 [CoCl2]2(g) → Co(s) + Cl2(g) at 25 °C is 0.99 eV, 40% under ωB97M-V's 1.66 (which uses the metal's measured sublimation), and optB88-vdW's is near it. So their growth, above all by the precursor alone, may be false or begin too cold. Any metal from the precursor by itself grows at this compound face's rates, though it would soon cover the face, so such growth may be false. In rev-vdW-DF2 CoCl2's dose is over 10,000 times its vapour pressure at 50 to 225 °C, so it would probably just condense there. The model doesn't let it, so any growth there may be false. Growth counts as self-limited at 650 °C in r²SCAN+rVV10, though it's unlimited at a lower temperature. Only thresholds tell the two apart, so it may still rise in step with the dose. In rev-vdW-DF2 at 200 to 400 °C a dose converts or removes nearly all of the main solid in the one layer within reach, so with a deeper reach it might go on. Near or below the simulated amounts of Cl*, DFT's layers rebuild the face or react, so their saturation is unsure, and a real face may go on reacting.", "rev-vdW-DF2": 498.0, "r²SCAN+rVV10": 598.0, "optB88-vdW": 473.0}], "agreement": {"margin": 25.0, "all methods but RPBE": {"on_each_member's_sign": {"agree": 2, "disagree": 0}, "on_each_pair's_order": {"agree": 1, "disagree": 0}}, "all methods": {"on_each_member's_sign": {"agree": 2, "disagree": 0}, "on_each_pair's_order": {"agree": 1, "disagree": 0}}, "r²SCAN+rVV10 against rev-vdW-DF2": {"on_each_member's_sign": {"agree": 2, "disagree": 0}, "on_each_pair's_order": {"agree": 1, "disagree": 0}, "mean_difference": 87.5, "mean_absolute_difference_as_percent_of_the_mean_size": 20.7, "mean_absolute_difference_in_changes_between_members_as_percent_of_their_mean_size": 16.7}, "optB88-vdW against rev-vdW-DF2": {"on_each_member's_sign": {"agree": 2, "disagree": 0}, "on_each_pair's_order": {"agree": 1, "disagree": 0}, "mean_difference": -25.0, "mean_absolute_difference_as_percent_of_the_mean_size": 5.9, "mean_absolute_difference_in_changes_between_members_as_percent_of_their_mean_size": 0.0}}}, {"quantity": "the lowest temperature at which the precursor by itself goes on depositing its metal, or a carbide, nitride, oxide or phosphide of it, in K", "methods_and_checks": ["Our own mean-field simulations of thermal ALD on one face of the film, every 25 °C from 50 to 650 °C, with rate constants from plane-wave DFT: rev-vdW-DF2's structures and vibrations, and each functional's single points. Doses are 10 Pa of the precursor for 2 s and 100 Pa of each co-reactant for 10 s. optB88-vdW is close kin to rev-vdW-DF2, and RPBE has no dispersion, which can give a molecule a false barrier to landing. The model has only the film's own surface and buries free carbon only where a quantity says so, so it can miss the decomposition that ends a real window. It assumes that by-products never return, so that an uphill cycle can run, that a dose of Si or B limits itself, and that just one layer of a compound film can react in a cycle, and mixes freely. It also assumes that H and a co-reactant's own species don't crowd the precursor's, though in DFT's layers they do. Many windows rest on that, so a note gives rev-vdW-DF2's value with shared crowding where it differs. Each cycle has its own list of steps, whose choice can change a carbon-bearing precursor's growth hundreds of times, and decide whether there is any. A full layer can jam, since a step's products need their whole size in it, which can give a false lack of growth. Growth can be very sensitive to those sizes: making one residue 7% smaller cut one cycle's a hundredfold, and giving fragments that differ only in H their own sizes, in place of one, moved some onsets by over 200 K, in several functionals alike. Growth counts as the film's where it's near its composition, the precursor doesn't go on depositing with its residues, and no one foreign solid stays favoured, with over one atom a nm² of its foreign elements on the face, through all the doses (in unlimited growth, the precursor's) of the last cycle, or of most of the last ones where they swing. One usually is after some dose, so a real film may be impure. Growth doesn't count as self-limited where a longer dose of the precursor, or of a co-reactant with Al or Zn, was found to raise the deposit steeply, to several layers. All four functionals put every checked deposition from a halide, a carbonyl or RuO4 too far uphill, by about half of its enthalpy's mean size, so a lack of growth, or etching, may be false even where they agree. This model missed our pass mark against published processes (70% of each outcome right, and temperatures within 50 K, better than guessing their median and 75% in order). So did an earlier version, whose cases guided its changes. It ran at its own doses, on flat faces, and is fitted to no case, but wasn't built blind to any. Growth counted, self-limited or not, at any temperature that the paper tried, unless one foreign solid stayed favoured. The figures are rev-vdW-DF2's. Its new cases are too few for a pass. Of 6 processes that grew the metal, it grew it in 3, but all of those are just old cases with one more dose. In 6 that grew an oxide or a nitride, it grew no metal, but nothing else either. For 7 precursors, its temperatures of decomposition were a mean 219 K from the published ones (42% of the absolute temperature; +162 K with its sign), or 120 K (23%; +40 K) if their carbon can become graphite, against 85 K for guessing their median. Many of the published ones are only upper bounds, and one is disputed. On the old cases, which are no test of the changes, it grew the metal in 19 of the 24 that did (RPBE in 4, and rev-vdW-DF2 in 2 if every adsorbate crowds every other), and wrongly in 3 of the 11 that didn't. It was off by 78 K (16%; +58 K) in 18 lowest reported temperatures of growth, against 47 K for guessing, and by 267 K (50%; +255 K) in 8 of decomposition, or 126 K (24%; +37 K) with graphite, against 86 K. Temperatures outside 50 to 650 °C count as those ends, and without graphite 9 of the 15 precursors didn't decompose below 650 °C. Most of the processes that grew the metal burn the ligands of Ru, Rh or Ir, and none confirms the model's growth from a chloride, or of a silicide or an aluminide. The model also missed our pass mark on published processes for Co, Cu, Ni, Pt, W and four nitrides, with no silicide or aluminide among them. They were listed beforehand, but the model was then changed after runs on closely related cycles, and a few weren't calculated. In rev-vdW-DF2 it grew the metal in 13 of 15 that did (7 if every adsorbate crowds every other, and 4 in RPBE), though two of those were only a Cu precursor's own decomposition. The count stayed at 13 until more of nitrogen's steps were added, which made it 14, but that came after these results had been seen, so the gain is no test. It grew the metal in just 2 of 12 more that had been set aside as poorer tests. It grew a conducting nitride in 2 of 10 that did, and only from 450 °C. Of 28 that gave an oxide, another nitride or nothing, it wrongly grew the conductor in 11 (4 with that crowding), and nothing in 14. With O₂ or O₃ as the only co-reactant, all 12 processes of Co, Cu, Ni and W really gave oxides, but it gave the metal in 7. It was off by a mean 122 K (23% of the absolute temperature; +89 K with its sign) in 11 lowest reported temperatures of growth, most of all on the nitrides, against 79 K for guessing their median. In 11 temperatures of decomposition, many only bounds and none on Cu or Ni, it was off by 264 K (51%; +264 K), or 135 K (26%; +84 K) with graphite, against 66 K. Those figures count as 650 °C the 2 that didn't grow below that, and the 7 that didn't decompose (1 with graphite)."], "members": [{"member": "CoSi(100)", "note": "None up to 923 K in r²SCAN+rVV10 and RPBE. For this halide the functionals may err downhill. rev-vdW-DF2's enthalpy of 1/2 [CoCl2]2(g) → Co(s) + Cl2(g) at 25 °C is 0.99 eV, 40% under ωB97M-V's 1.66 (which uses the metal's measured sublimation), and optB88-vdW's is near it. So their growth, above all by the precursor alone, may be false or begin too cold. Any metal from the precursor by itself grows at this compound face's rates, though it would soon cover the face, so such growth may be false. In rev-vdW-DF2 CoCl2's dose is over 10,000 times its vapour pressure at 50 to 225 °C, so it would probably just condense there. The model doesn't let it, so any growth there may be false.", "rev-vdW-DF2": 623.0, "optB88-vdW": 648.0}, {"member": "CoSi₂(110)", "note": "None up to 923 K in r²SCAN+rVV10 and RPBE. For this halide the functionals may err downhill. rev-vdW-DF2's enthalpy of 1/2 [CoCl2]2(g) → Co(s) + Cl2(g) at 25 °C is 0.99 eV, 40% under ωB97M-V's 1.66 (which uses the metal's measured sublimation), and optB88-vdW's is near it. So their growth, above all by the precursor alone, may be false or begin too cold. Any metal from the precursor by itself grows at this compound face's rates, though it would soon cover the face, so such growth may be false. In rev-vdW-DF2 CoCl2's dose is over 10,000 times its vapour pressure at 50 to 225 °C, so it would probably just condense there. The model doesn't let it, so any growth there may be false.", "rev-vdW-DF2": 523.0, "optB88-vdW": 598.0}, {"member": "CoSi₂(111)", "note": "None up to 923 K in r²SCAN+rVV10 and RPBE. For this halide the functionals may err downhill. rev-vdW-DF2's enthalpy of 1/2 [CoCl2]2(g) → Co(s) + Cl2(g) at 25 °C is 0.99 eV, 40% under ωB97M-V's 1.66 (which uses the metal's measured sublimation), and optB88-vdW's is near it. So their growth, above all by the precursor alone, may be false or begin too cold. Any metal from the precursor by itself grows at this compound face's rates, though it would soon cover the face, so such growth may be false. In rev-vdW-DF2 CoCl2's dose is over 10,000 times its vapour pressure at 50 to 225 °C, so it would probably just condense there. The model doesn't let it, so any growth there may be false. Near or below the simulated amounts of Cl*, DFT's layers rebuild the face or react, so their saturation is unsure, and a real face may go on reacting.", "rev-vdW-DF2": 523.0, "optB88-vdW": 598.0}], "agreement": {"margin": 25.0, "optB88-vdW against rev-vdW-DF2": {"on_each_member's_sign": {"agree": 3, "disagree": 0}, "on_each_pair's_order": {"agree": 2, "disagree": 0, "too_close_to_tell": 1}, "mean_difference": 58.3, "mean_absolute_difference_as_percent_of_the_mean_size": 10.5, "mean_absolute_difference_in_changes_between_members_as_percent_of_their_mean_size": 50.0}}}, {"quantity": "the width of the film's window of self-limited growth up to 400 °C, in K (25 for each temperature in it)", "methods_and_checks": ["Our own mean-field simulations of thermal ALD on one face of the film, every 25 °C from 50 to 650 °C, with rate constants from plane-wave DFT: rev-vdW-DF2's structures and vibrations, and each functional's single points. Doses are 10 Pa of the precursor for 2 s and 100 Pa of each co-reactant for 10 s. optB88-vdW is close kin to rev-vdW-DF2, and RPBE has no dispersion, which can give a molecule a false barrier to landing. The model has only the film's own surface and buries free carbon only where a quantity says so, so it can miss the decomposition that ends a real window. It assumes that by-products never return, so that an uphill cycle can run, that a dose of Si or B limits itself, and that just one layer of a compound film can react in a cycle, and mixes freely. It also assumes that H and a co-reactant's own species don't crowd the precursor's, though in DFT's layers they do. Many windows rest on that, so a note gives rev-vdW-DF2's value with shared crowding where it differs. Each cycle has its own list of steps, whose choice can change a carbon-bearing precursor's growth hundreds of times, and decide whether there is any. A full layer can jam, since a step's products need their whole size in it, which can give a false lack of growth. Growth can be very sensitive to those sizes: making one residue 7% smaller cut one cycle's a hundredfold, and giving fragments that differ only in H their own sizes, in place of one, moved some onsets by over 200 K, in several functionals alike. Growth counts as the film's where it's near its composition, the precursor doesn't go on depositing with its residues, and no one foreign solid stays favoured, with over one atom a nm² of its foreign elements on the face, through all the doses (in unlimited growth, the precursor's) of the last cycle, or of most of the last ones where they swing. One usually is after some dose, so a real film may be impure. Growth doesn't count as self-limited where a longer dose of the precursor, or of a co-reactant with Al or Zn, was found to raise the deposit steeply, to several layers. All four functionals put every checked deposition from a halide, a carbonyl or RuO4 too far uphill, by about half of its enthalpy's mean size, so a lack of growth, or etching, may be false even where they agree. This model missed our pass mark against published processes (70% of each outcome right, and temperatures within 50 K, better than guessing their median and 75% in order). So did an earlier version, whose cases guided its changes. It ran at its own doses, on flat faces, and is fitted to no case, but wasn't built blind to any. Growth counted, self-limited or not, at any temperature that the paper tried, unless one foreign solid stayed favoured. The figures are rev-vdW-DF2's. Its new cases are too few for a pass. Of 6 processes that grew the metal, it grew it in 3, but all of those are just old cases with one more dose. In 6 that grew an oxide or a nitride, it grew no metal, but nothing else either. For 7 precursors, its temperatures of decomposition were a mean 219 K from the published ones (42% of the absolute temperature; +162 K with its sign), or 120 K (23%; +40 K) if their carbon can become graphite, against 85 K for guessing their median. Many of the published ones are only upper bounds, and one is disputed. On the old cases, which are no test of the changes, it grew the metal in 19 of the 24 that did (RPBE in 4, and rev-vdW-DF2 in 2 if every adsorbate crowds every other), and wrongly in 3 of the 11 that didn't. It was off by 78 K (16%; +58 K) in 18 lowest reported temperatures of growth, against 47 K for guessing, and by 267 K (50%; +255 K) in 8 of decomposition, or 126 K (24%; +37 K) with graphite, against 86 K. Temperatures outside 50 to 650 °C count as those ends, and without graphite 9 of the 15 precursors didn't decompose below 650 °C. Most of the processes that grew the metal burn the ligands of Ru, Rh or Ir, and none confirms the model's growth from a chloride, or of a silicide or an aluminide. The model also missed our pass mark on published processes for Co, Cu, Ni, Pt, W and four nitrides, with no silicide or aluminide among them. They were listed beforehand, but the model was then changed after runs on closely related cycles, and a few weren't calculated. In rev-vdW-DF2 it grew the metal in 13 of 15 that did (7 if every adsorbate crowds every other, and 4 in RPBE), though two of those were only a Cu precursor's own decomposition. The count stayed at 13 until more of nitrogen's steps were added, which made it 14, but that came after these results had been seen, so the gain is no test. It grew the metal in just 2 of 12 more that had been set aside as poorer tests. It grew a conducting nitride in 2 of 10 that did, and only from 450 °C. Of 28 that gave an oxide, another nitride or nothing, it wrongly grew the conductor in 11 (4 with that crowding), and nothing in 14. With O₂ or O₃ as the only co-reactant, all 12 processes of Co, Cu, Ni and W really gave oxides, but it gave the metal in 7. It was off by a mean 122 K (23% of the absolute temperature; +89 K with its sign) in 11 lowest reported temperatures of growth, most of all on the nitrides, against 79 K for guessing their median. In 11 temperatures of decomposition, many only bounds and none on Cu or Ni, it was off by 264 K (51%; +264 K), or 135 K (26%; +84 K) with graphite, against 66 K. Those figures count as 650 °C the 2 that didn't grow below that, and the 7 that didn't decompose (1 with graphite)."], "members": [{"member": "CoSi(100)", "note": "For this halide the functionals may err downhill. rev-vdW-DF2's enthalpy of 1/2 [CoCl2]2(g) → Co(s) + Cl2(g) at 25 °C is 0.99 eV, 40% under ωB97M-V's 1.66 (which uses the metal's measured sublimation), and optB88-vdW's is near it. So their growth, above all by the precursor alone, may be false or begin too cold. Any metal from the precursor by itself grows at this compound face's rates, though it would soon cover the face, so such growth may be false. In rev-vdW-DF2 CoCl2's dose is over 10,000 times its vapour pressure at 50 to 225 °C, so it would probably just condense there. The model doesn't let it, so any growth there may be false. In rev-vdW-DF2 at 225 to 400 °C a dose converts or removes nearly all of the main solid in the one layer within reach, so with a deeper reach it might go on.", "rev-vdW-DF2": 0.0, "r²SCAN+rVV10": 0.0, "optB88-vdW": 0.0, "RPBE": 0.0}, {"member": "CoSi₂(110)", "note": "With shared crowding, 0 K. At 125 °C rev-vdW-DF2 favours solid CoCl2 after CoCl2, by 0.15 eV an atom. The model keeps such atoms on top, for another dose to remove, so a real film may be less pure, or that solid. For this halide the functionals may err downhill. rev-vdW-DF2's enthalpy of 1/2 [CoCl2]2(g) → Co(s) + Cl2(g) at 25 °C is 0.99 eV, 40% under ωB97M-V's 1.66 (which uses the metal's measured sublimation), and optB88-vdW's is near it. So their growth, above all by the precursor alone, may be false or begin too cold. Any metal from the precursor by itself grows at this compound face's rates, though it would soon cover the face, so such growth may be false. In rev-vdW-DF2 CoCl2's dose is over 10,000 times its vapour pressure at 50 to 225 °C, so it would probably just condense there. The model doesn't let it, so any growth there may be false. In rev-vdW-DF2 at 75 to 400 °C a dose converts or removes nearly all of the main solid in the one layer within reach, so with a deeper reach it might go on.", "rev-vdW-DF2": 125.0, "r²SCAN+rVV10": 100.0, "optB88-vdW": 100.0, "RPBE": 350.0}, {"member": "CoSi₂(111)", "note": "With shared crowding, 25 K. At 250 °C rev-vdW-DF2 favours solid CoCl2 after CoCl2, by 0.08 eV an atom. The model keeps such atoms on top, for another dose to remove, so a real film may be less pure, or that solid. For this halide the functionals may err downhill. rev-vdW-DF2's enthalpy of 1/2 [CoCl2]2(g) → Co(s) + Cl2(g) at 25 °C is 0.99 eV, 40% under ωB97M-V's 1.66 (which uses the metal's measured sublimation), and optB88-vdW's is near it. So their growth, above all by the precursor alone, may be false or begin too cold. Any metal from the precursor by itself grows at this compound face's rates, though it would soon cover the face, so such growth may be false. In rev-vdW-DF2 CoCl2's dose is over 10,000 times its vapour pressure at 50 to 225 °C, so it would probably just condense there. The model doesn't let it, so any growth there may be false. Growth counts as self-limited at 650 °C in r²SCAN+rVV10, though it's unlimited at a lower temperature. Only thresholds tell the two apart, so it may still rise in step with the dose. In rev-vdW-DF2 at 200 to 400 °C a dose converts or removes nearly all of the main solid in the one layer within reach, so with a deeper reach it might go on. Near or below the simulated amounts of Cl*, DFT's layers rebuild the face or react, so their saturation is unsure, and a real face may go on reacting.", "rev-vdW-DF2": 75.0, "r²SCAN+rVV10": 100.0, "optB88-vdW": 100.0, "RPBE": 0.0}], "agreement": {"margin": 25.0, "all methods but RPBE": {"on_each_member's_sign": {"agree": 2, "disagree": 0, "too_close_to_tell": 1}, "on_each_pair's_order": {"agree": 2, "disagree": 0, "too_close_to_tell": 1}}, "all methods": {"on_each_member's_sign": {"agree": 1, "disagree": 0, "too_close_to_tell": 2}, "on_each_pair's_order": {"agree": 1, "disagree": 0, "too_close_to_tell": 2}}, "r²SCAN+rVV10 against rev-vdW-DF2": {"on_each_member's_sign": {"agree": 2, "disagree": 0, "too_close_to_tell": 1}, "on_each_pair's_order": {"agree": 2, "disagree": 0, "too_close_to_tell": 1}, "mean_difference": 0.0, "mean_absolute_difference_as_percent_of_the_mean_size": 25.0, "mean_absolute_difference_in_changes_between_members_as_percent_of_their_mean_size": 40.0}, "optB88-vdW against rev-vdW-DF2": {"on_each_member's_sign": {"agree": 2, "disagree": 0, "too_close_to_tell": 1}, "on_each_pair's_order": {"agree": 2, "disagree": 0, "too_close_to_tell": 1}, "mean_difference": 0.0, "mean_absolute_difference_as_percent_of_the_mean_size": 25.0, "mean_absolute_difference_in_changes_between_members_as_percent_of_their_mean_size": 40.0}, "RPBE against rev-vdW-DF2": {"on_each_member's_sign": {"agree": 1, "disagree": 0, "too_close_to_tell": 2}, "on_each_pair's_order": {"agree": 2, "disagree": 0, "too_close_to_tell": 1}, "mean_difference": 50.0, "mean_absolute_difference_as_percent_of_the_mean_size": 150.0, "mean_absolute_difference_in_changes_between_members_as_percent_of_their_mean_size": 240.0}}}]}